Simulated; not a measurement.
{"formula": "AuIrS4", "space_group": "P2/m", "property": "elastic stiffness", "method": {"name": "r²SCAN, from the stresses under strains of about 1% with the atoms relaxed, at 0 K", "program": "dft", "known_error": "In our tests of r²SCAN on semiconductors and insulators without moments, the bulk modulus was typically 6% from the measured one (167 crystals), and the shear modulus 4%, mostly too high (57)."}, "notes": ["The constants are the independent ones, in Voigt's notation, with x along a and y in the plane of a and b.", "The first three moduli are a polycrystal's, as Hill's means of Reuss's and Voigt's bounds, and they give the sound speeds and the Debye temperature. The hydrostatic bulk modulus is a single crystal's, in the limit of zero pressure. The minimum conductivity is Cahill's estimate of what vibrations alone would carry in the same solid fully disordered, at high temperature, and isn't the crystal's.", "An elastically stable crystal can still have unstable vibrations.", "The values leave out spin–orbit coupling."], "structure": {"cell": {"a": 4.545, "b": 3.564, "c": 7.016, "beta": 91.59}, "sites": [["Au", "1a", 0, 0, 0], ["Ir", "1f", 0, 0.5, 0.5], ["S", "2m", 0.3108, 0, 0.4078], ["S", "2n", 0.1973, 0.5, 0.8167]], "relaxed_in": "r²SCAN", "starting_structure": "a guess, made by putting other elements into another crystal's structure, and relaxing or resizing it with learned potentials"}, "values": {"bulk_modulus_GPa": 69.2, "shear_modulus_GPa": 49.8, "young_modulus_GPa": 120, "poisson_ratio": 0.21, "elastically_stable": true, "elastic_constants_GPa": {"C11": 111, "C12": 54.7, "C13": 12.9, "C22": 220, "C23": 40.4, "C33": 129, "C44": 57.3, "C55": 31.0, "C66": 63.5, "C15": 3.6, "C25": -19.1, "C35": -13.1, "C46": -11.4}, "density_g_per_cm3": 7.56, "hydrostatic_bulk_modulus_GPa": 63.3, "bulk_modulus_bounds_GPa": [63.3, 75.1], "shear_modulus_bounds_GPa": [45.7, 53.8], "universal_anisotropy_index": 1.1, "bulk_over_shear_modulus": 1.39, "young_moduli_along_x_y_z_GPa": [95.2, 174, 118], "linear_compressibilities_along_x_y_z_per_TPa": [7.22, 1.77, 6.82], "longitudinal_sound_speed_km_per_s": 4.23, "transverse_sound_speed_km_per_s": 2.57, "mean_sound_speed_km_per_s": 2.84, "debye_temperature_K": 317, "minimum_lattice_thermal_conductivity_W_per_m_K": 0.73}, "ground_state": {"method": "r²SCAN", "program": "dft", "energy_above_hull_meV_per_atom": 0, "magnetic_order": "none"}, "notes_on_the_results": {"notes": ["The remaining notes are on the crystal's structure and ground state.", "At its size, the gap in r²SCAN is typically 20 to 40% too narrow, by our tests, and can be under half the real one."]}, "run_times": {"this_property": ["r²SCAN relaxation in a fixed cell for the elastic constants, 9 runs (6 atoms, 448 k-points): from 8 s to 18 s (both of those: 4 steps) on 16 vCPUs, summing to 1.9 min."]}}